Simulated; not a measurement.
{"property": "wetting of a surface by a metal: the energies of its first pseudomorphic layers", "metal": "Hf", "substrate": "Ta(100)", "series": ["Whole layers on Ta(100), by the metal", "Whole layers of Hf, by the substrate"], "slab": "The slab was cut from the bulk crystal, and its lowest 2 atoms are held. Its cell has 10 atoms.", "method": "Plane-wave PAW DFT, with a dipole correction, a 15×15 k-mesh and 0.15 eV of Gaussian smearing, from which the energies are extrapolated to none. r²SCAN+rVV10 (cutoff 450 eV) chose the structures. PBEsol (420 eV), rev-vdW-DF2 (420 eV) and RPBE (420 eV) relaxed those again wherever they give a value, with no wider search. Each of these has its own lattice constant. In the DFT code each final energy had a search for lower electronic states with collinear spins, which doesn't try every magnetic order. There is no spin–orbit, zero-point or thermal term, and no vibrations were calculated. The free atom is in each method's lowest state, which needn't be the real atom's.", "search": "Each layer has one atom in the face's smallest cell. It was relaxed from each deep hollow of the best stack so far. Each method then relaxed the best again from a shifted start with no symmetry, while the other places may be saddles. The buried layer began as the first, with its atom and the substrate's top one swapped. The face's smallest cell allows nothing with a longer period, such as a slightly denser or looser layer, a dislocation, a ripple, or an alloy or antiferromagnetic order within a layer, any of which could lie lower. The clean face is unreconstructed too, which favours wetting where the real one reconstructs.", "definitions": "A layer's energy is the best stack's with it less the best without it, for each atom, over the unstrained bulk metal. If the first is negative, a whole layer is lower than large islands on this bare surface, so the metal wets it in equilibrium. If it's positive, this pseudomorphic layer alone doesn't wet.", "known_errors": "This method missed our own mark against measurements. In r²SCAN+rVV10 the first layer's sign gave the observed growth in 29 of 35 pairs, and wrongly said 'wets' in 1 and 'does not wet' in 5, while guessing that metals alone are wetted gets 29. Most of the latter misses are cobalt's. Real growth needn't be in equilibrium, and no nitride or carbide was among those pairs. On twelve of their own faces, metals' layers, which should be zero, were within 0.04 eV of it (about 1% of their cohesive energies). The smallest cell can hold a layer that isn't stable. Growing a stack layer by layer can miss a lower one. ", "layers'_energies_over_the_bulk_metal_eV": {"layer 1": {"r²SCAN+rVV10": -0.66, "PBEsol": -0.67, "rev-vdW-DF2": -0.64, "RPBE": -0.58}, "layer 2": {"r²SCAN+rVV10": 0.32, "PBEsol": 0.29, "rev-vdW-DF2": 0.29, "RPBE": 0.3}, "layer 3": {"r²SCAN+rVV10": 0.08, "PBEsol": 0.07, "rev-vdW-DF2": 0.07, "RPBE": 0.07}}, "agreement_on_the_sign": {"layer 1": "all 4 methods agree", "layer 2": "all 4 methods agree", "layer 3": "all 4 methods agree"}, "first_layer's_change_of_the_surface_energy_J_per_m2": {"r²SCAN+rVV10": -0.98, "PBEsol": -1.0, "rev-vdW-DF2": -0.94, "RPBE": -0.83}, "first_layer's_binding_against_free_atoms_eV": {"r²SCAN+rVV10": 7.35, "PBEsol": 7.73, "rev-vdW-DF2": 7.12, "RPBE": 6.47}, "first_layer_buried_under_the_substrate's_top_layer_over_lying_on_it_eV": {"r²SCAN+rVV10": 1.23, "PBEsol": 1.17, "rev-vdW-DF2": 1.11, "RPBE": 1.11}, "free_atom's_unpaired_electrons": {"r²SCAN+rVV10": 2.0, "PBEsol": 2.0, "rev-vdW-DF2": 2.0, "RPBE": 2.0}, "bulk_metal_cohesive_energy_eV": {"r²SCAN+rVV10": 6.69, "PBEsol": 7.06, "rev-vdW-DF2": 6.48, "RPBE": 5.89}, "in_r²SCAN+rVV10": {"surface_cell_ang": [[3.294, 0.0], [0.0, 3.294]], "bulk_metal": "hcp, with a = 3.186 Å and c = 5.025 Å", "principal_strains_of_the_layers_percent": {"against fcc (100) at the same volume per atom": [4.6, 4.6]}, "clean_slab": {"work_function_eV": 3.91}, "with 1 layer": {"neighbours_beneath_from_the_first_layer_up": ["4 Ta at 2.88 Å and 1 Ta at 3.31 Å, and straight above Ta at a depth of 3.31 Å"], "bader_charges_from_the_first_layer_up_e": [0.4], "Hirshfeld_moments_from_the_first_layer_up_muB": [0.12], "top_layer's_d_band_centre_within_-10_to_8_eV_of_the_Fermi_level_eV": 1.8, "work_function_eV": 3.72, "atoms_ang": ["Ta 0.000 0.000 2.000", "Ta 1.647 1.647 3.647", "Ta 0.000 0.000 5.256", "Ta 1.647 1.647 6.947", "Ta 0.000 0.000 8.590", "Ta 1.647 1.647 10.232", "Ta 0.000 0.000 11.890", "Ta 1.647 1.647 13.543", "Ta 0.000 0.000 15.203", "Ta 1.647 1.647 16.828", "Hf 3.294 3.294 18.516"]}, "with 2 layers": {"neighbours_beneath_from_the_first_layer_up": ["4 Ta at 3.00 Å and 1 Ta at 3.46 Å, and straight above Ta at a depth of 3.46 Å", "4 Hf at 3.01 Å, and straight above Ta at a depth of 3.79 Å"], "bader_charges_from_the_first_layer_up_e": [0.6, -0.23], "Hirshfeld_moments_from_the_first_layer_up_muB": [-0.03, -0.41], "top_layer's_d_band_centre_within_-10_to_8_eV_of_the_Fermi_level_eV": 1.79, "work_function_eV": 3.96, "atoms_ang": ["Ta 0.000 0.000 2.000", "Ta 1.647 1.647 3.647", "Ta 0.000 0.000 5.257", "Ta 1.647 1.647 6.945", "Ta 0.000 0.000 8.590", "Ta 1.647 1.647 10.234", "Ta 0.000 0.000 11.880", "Ta 1.647 1.647 13.549", "Ta 0.000 0.000 15.193", "Ta 1.647 1.647 16.764", "Hf 3.294 3.294 18.655", "Hf 4.941 4.941 20.558"]}, "with 3 layers": {"neighbours_beneath_from_the_first_layer_up": ["4 Ta at 2.96 Å and 1 Ta at 3.42 Å, and straight above Ta at a depth of 3.42 Å", "4 Hf at 3.17 Å, and straight above Ta at a depth of 3.98 Å", "4 Hf at 3.01 Å, and straight above Hf at a depth of 4.06 Å"], "Hirshfeld_moments_from_the_first_layer_up_muB": [-0.01, -0.01, 0.43], "top_layer's_d_band_centre_within_-10_to_8_eV_of_the_Fermi_level_eV": 1.71, "work_function_eV": 4.12, "atoms_ang": ["Ta 0.000 0.000 2.000", "Ta 1.647 1.647 3.647", "Ta 0.000 0.000 5.257", "Ta 1.647 1.647 6.945", "Ta 0.000 0.000 8.590", "Ta 1.647 1.647 10.235", "Ta 0.000 0.000 11.886", "Ta 1.647 1.647 13.546", "Ta 0.000 0.000 15.196", "Ta 1.647 1.647 16.782", "Hf 3.294 3.294 18.611", "Hf 4.941 4.941 20.763", "Hf 6.588 6.588 22.671"]}, "with the buried layer": {"top_atoms_ang": ["Ta 1.647 1.647 13.533", "Ta 0.000 0.000 15.141", "Hf 1.647 1.647 16.962", "Ta 3.294 3.294 18.662"]}}, "run_times": ["r²SCAN+rVV10 relaxation of a bulk metal in the DFT code, 2 runs (1 to 2 atoms): 12 to 16 s each on 8 vCPUs (AMD EPYC).", "r²SCAN+rVV10 relaxation of a clean slab (10 atoms): 170 s on 16 vCPUs (AMD EPYC).", "r²SCAN+rVV10 relaxation of whole layers, with the search for lower states, in the DFT code, 4 runs (11 to 13 atoms): 663 to 964 s each on 8 vCPUs (AMD EPYC).", "r²SCAN+rVV10 relaxation of whole layers from a shifted start, with no symmetry, in the DFT code, 8 runs (11 to 13 atoms): 390 to 1,152 s each on 8 vCPUs (AMD EPYC).", "PBEsol relaxation of a bulk metal in the DFT code, 2 runs (1 to 2 atoms): 8 to 10 s each on 8 vCPUs (AMD EPYC).", "PBEsol relaxation of a clean slab (10 atoms): 13 s on 16 vCPUs (AMD EPYC).", "PBEsol relaxation of whole layers, with the search for lower states, in the DFT code, 4 runs (11 to 13 atoms): 297 to 708 s each on 8 vCPUs (AMD EPYC).", "PBEsol relaxation of whole layers from a shifted start, with no symmetry, in the DFT code, 4 runs (11 to 13 atoms): 129 to 332 s each on 8 vCPUs (AMD EPYC).", "rev-vdW-DF2 relaxation of a bulk metal in the DFT code, 2 runs (1 to 2 atoms): 11 to 12 s each on 8 vCPUs (AMD EPYC).", "rev-vdW-DF2 relaxation of a clean slab (10 atoms): 19 s on 16 vCPUs (AMD EPYC).", "rev-vdW-DF2 relaxation of whole layers, with the search for lower states, in the DFT code, 4 runs (11 to 13 atoms): 301 to 940 s each on 8 vCPUs (AMD EPYC).", "rev-vdW-DF2 relaxation of whole layers from a shifted start, with no symmetry, in the DFT code, 4 runs (11 to 13 atoms): 129 to 557 s each on 8 vCPUs (AMD EPYC).", "RPBE relaxation of a bulk metal in the DFT code, 2 runs (1 to 2 atoms): 9 to 22 s each on 8 vCPUs (AMD EPYC).", "RPBE relaxation of a clean slab (10 atoms): 15 s on 16 vCPUs (AMD EPYC).", "RPBE relaxation of whole layers, with the search for lower states, in the DFT code, 4 runs (11 to 13 atoms): 273 to 487 s each on 8 vCPUs (AMD EPYC).", "RPBE relaxation of whole layers from a shifted start, with no symmetry, in the DFT code, 4 runs (11 to 13 atoms): 123 to 403 s each on 8 vCPUs (AMD EPYC).", "r²SCAN+rVV10 single point of a clean slab, with the search for lower states, in the DFT code (10 atoms): 134 s on 16 vCPUs (AMD EPYC).", "r²SCAN+rVV10 states of a free atom in the DFT code (1 atoms): 61 s on 8 vCPUs (AMD EPYC).", "PBEsol single point of a clean slab, with the search for lower states, in the DFT code (10 atoms): 64 s on 16 vCPUs (AMD EPYC).", "PBEsol states of a free atom in the DFT code (1 atoms): 22 s on 8 vCPUs (AMD EPYC).", "rev-vdW-DF2 single point of a clean slab, with the search for lower states, in the DFT code (10 atoms): 68 s on 16 vCPUs (AMD EPYC).", "rev-vdW-DF2 states of a free atom in the DFT code (1 atoms): 70 s on 8 vCPUs (Intel Xeon).", "RPBE single point of a clean slab, with the search for lower states, in the DFT code (10 atoms): 77 s on 16 vCPUs (AMD EPYC).", "RPBE states of a free atom in the DFT code (1 atoms): 27 s on 8 vCPUs (AMD EPYC)."]}